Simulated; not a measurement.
{"film": "amorphous In–Ga–Zn oxide (In:Ga:Zn = 1:3:2)", "defect": "one added F", "series": "Added F atoms in amorphous In–Ga–Zn oxide (In:Ga:Zn = 1:3:2), from site to site", "method": "Plane-wave PAW DFT in our DFT code, at the one k-point (¼, ¼, ¼) and at the film's own fixed lattice. r²SCAN found the structures, with the middle of a smooth cutoff at 330 eV in the searches and then at 540 eV. HSE06, DD-PBE0 and HISS are single points at those structures, at 510 eV. DD-PBE0 has 1/ε∞ = 0.294 of exact exchange, by the film's calculated ε∞, and HISS is a double range-separated hybrid. An even number of electrons was relaxed without spin, and then tested for a lower magnetic state in r²SCAN, but not in the hybrids. \"HSE06, relaxed\" is no single point, but has each structure converged again in HSE06. At each charge DFT relaxed starting structures about the site. Where a first round of those gave a form of the wanted sort, with an even number of electrons, a learned potential proposed more. The lowest form of that sort was taken, which needn't be the lowest in the cell. Where hops were searched, it then settled, step by step, into any lower minimum that it reaches with its charge kept, either over less than 0.2 eV or, if that minimum is no hop away, by a way no higher than its lowest hop. The film wasn't annealed about it. Only the ion F⁻ was searched, between the film's atoms or in the place of an O that it pushes out. The first starts lay within about 3.5 Å of the chosen O, and were followed wherever they relaxed to. A hop moves the defect by over 1.5 Å, or changes which anions are bonded to each other. It keeps its charge all the way, and in r²SCAN has a barrier back of at least 0.15 eV. Ways on which the charge leaves for a band weren't aimed at, and don't count. A move of under 2.5 Å counts only if the ion both loses a metal and gains one. Changing places with an O was hardly searched. A hop may only cross the void that it's in, and leaving that can take several times as much, so the lowest doesn't show how mobile it is. A hop's barrier is r²SCAN's highest saddle over the start, with no zero-point energy or correction for images. Where it has several, those within 0.1 eV of that one were tested too, and some lower ones, as where its prefactor is large. Its rate adds the waiting time over any of them that lengthens the wait by a quarter or more in some method. An untested one may still be the slowest. A rate is along that one way, and counts no time in any minimum but the start. A hop's end may fall further. A single hop may be undone, so these aren't the activation energies of diffusion. Climbing-image nudged elastic bands (NEBs) ran towards the likeliest neighbouring minima. A saddle was sought at each hump, and any that converged was relaxed down both sides, until saddles, or NEBs with no hump, joined the two ends, or a few rounds had run. The lowest hops found are given, with each sort of end in turn. Rates are from harmonic transition-state theory with quantum modes and no thermal expansion, times Skodje and Truhlar's tunnelling factor for a parabolic barrier. A prefactor is one saddle's rate divided by exp(−barrier/kT), so it includes the zero-point energy, which the barrier leaves out. Every method's rate has r²SCAN's prefactor, in which any other mode within 15 cm⁻¹ of zero counts as 15. The modes are the whole cell's, at the lower cutoff. Structures and charges are r²SCAN's. A way that was still unjoined after a few rounds of NEBs was dropped, unless those put it under every joined hop, in which case more were run. In, Ga and Zn count as bonded to O, F or N within 2.65, 2.35 and 2.5 Å, and to Cl within 0.35 more. Two anions are bonded within 2.1 Å, or 2.3 with Cl. A metal's count of O leaves out an added O₂. Its bond to O is broken or made if it passes that length by 0.15 Å on both sides.", "film's_making": "The film is modelled by 8 cubic, periodic and stoichiometric cells of 168 atoms, with no surface and no hydrogen of their own. A learned potential cooled each from a melt, at 10 K/ps from 1,900 to 700 K, at no pressure. r²SCAN relaxed the cells to zero pressure, though a cube keeps a shear stress of about 1 GPa, and aged them: it put a vacancy (neutral, and +2) or a proton at each O, or a hydride beside each metal atom, relaxed, undid that and relaxed again, and kept any form that was over 0.04 eV lower with no O–O or metal–metal bond. A wider search can still find lower ones. A sputtered or ALD film isn't made so, and its structure may differ.", "known_errors": "At 14 sites of seven such defects in two compositions, r²SCAN's search was repeated with about twice the starts and paths. Two, of F and Cl in an O's place, found lower starts and hadn't ended. Of the others' 14 lowest barriers, eight stayed within 0.05 eV, and six fell, by 3 to 23%, so a lower hop is often missed. Converged again in cells four times as large, in r²SCAN at the lower cutoff, 13 barriers moved by 0.06 eV (root mean square; 4% of their mean), and one of them by about 20%. Another, which moves 26 atoms, didn't converge there. At the same structures, 94 r²SCAN barriers, none of them O₂'s, differed in VASP by 0.05 eV (root mean square; 4% of their mean), and the oxide ion's by 9%. Against the RPA at the same structures, 131 barriers of F, Cl, N₂ and the oxide ion differed by 8% in r²SCAN, 4% in HSE06, 5% in DD-PBE0 and 14% in HISS (root mean squares, over their mean of 1.3 eV). These defects' prefactors weren't tested, and nor was the harmonic approximation.", "lab_check": "We know of no measured barrier or rate that is surely this defect's, so these values are unchecked.", "cell": {"atoms": "In12 Ga36 Zn24 O96", "side_Å": 12.82, "film's_density_g/cm³": 5.48}, "site": "cell 1, site 116, an O that was chosen at random, apart from its cell's others", "charges": [{"charge": "−1", "start": {"it_is": "a fluoride ion", "its_anions": [{"atom": "F", "its_metals_(and_how_many_O_each_has)": "Zn at 2.07 Å (3 O), Ga at 2.09 Å (4 O), Zn at 2.24 Å (4 O)", "Bader_charge_e": -0.81}]}, "search": "42 relaxations at neighbouring places, 52 NEBs and 55 saddles, some of which may be the same", "hops": [{"hop": "F moves to another place", "its_move_Å": 2.84, "its_metals": {"kept": "none", "lost": "GaZn2", "gained": "InGaZn"}, "saddles_on_the_way": 2, "film's_change": {"furthest_move": "F by 2.84 Å", "move_over_0.5_Å": "1 F, 6 O and 1 Zn", "bonds_broken": "1 In–O, 3 Ga–O and 2 Zn–O", "bonds_made": "1 Ga–O and 3 Zn–O"}, "saddle": {"its_unstable_mode_moves_most": "O", "its_anions": [{"atom": "F", "its_metals_(and_how_many_O_each_has)": "Ga at 1.99 Å (4 O), Zn at 2.01 Å (3 O)", "Bader_charge_e": -0.8}], "moving_O's_metals": "Ga at 1.82 Å (4 O), Zn at 1.90 Å (4 O)", "atoms_within_3.5_Å_of_the_moving_O_xyz": "O 0.00 0.00 0.00; Ga -0.57 1.37 -1.06; Zn 1.73 0.28 0.72; Ga -0.59 1.60 2.03; O -1.90 1.80 0.47; Ga -0.90 -1.42 -2.11; F 1.29 1.75 -1.63; O -1.08 0.37 -2.51; O 0.93 0.60 2.53; O -1.55 -2.42 -0.73; O 2.72 -1.31 0.06; O 0.64 2.82 0.87; Ga -2.23 -2.12 0.92; O -0.68 -2.50 1.92; Zn 0.41 -1.23 3.04", "imaginary_wavenumber_cm⁻¹": 127}, "end": {"it_is": "a fluoride ion", "its_anions": [{"atom": "F", "its_metals_(and_how_many_O_each_has)": "Ga at 1.98 Å (4 O), In at 2.26 Å (4 O), Zn at 2.41 Å (4 O)", "Bader_charge_e": -0.8}]}, "end_over_the_start_eV": {"r²SCAN": 0.78, "HSE06": 0.92, "DD-PBE0": 1.0, "HISS": 1.23, "HSE06, relaxed": 0.91}, "barrier_eV": {"r²SCAN": 0.99, "HSE06": 1.12, "DD-PBE0": 1.17, "HSE06, relaxed": 1.12}, "barrier's_range_across_methods": {"eV": 0.33, "percent_of_their_mean": 29}, "zero-point_change_eV": -0.06, "other_saddles_that_slow_it": [{"over_r²SCAN's_highest_eV": {"r²SCAN": -0.03, "HSE06": -0.01, "DD-PBE0": 0.03, "HISS": 0.16}, "imaginary_wavenumber_cm⁻¹": 98, "zero-point_change_eV": -0.1, "prefactor_THz": {"100 °C": 750.0, "250 °C": 450.0, "400 °C": 360.0}}], "rates": {"100 °C": {"prefactor_THz": 100.0, "log10_of_the_rate_per_second": {"r²SCAN": 0.6, "HSE06": -1.1, "DD-PBE0": -2.0, "HISS": -5.1, "HSE06, relaxed": -1.2}, "range_in_decades": 5.7}, "250 °C": {"prefactor_THz": 82.0, "log10_of_the_rate_per_second": {"r²SCAN": 4.3, "HSE06": 3.1, "DD-PBE0": 2.5, "HISS": 0.3, "HSE06, relaxed": 3.1}, "range_in_decades": 4.0}, "400 °C": {"prefactor_THz": 74.0, "log10_of_the_rate_per_second": {"r²SCAN": 6.4, "HSE06": 5.4, "DD-PBE0": 4.9, "HISS": 3.4, "HSE06, relaxed": 5.4}, "range_in_decades": 3.0}}, "notes": ["Its rates count the other saddle given too, while the barrier and the prefactor beside them are those of r²SCAN's highest alone. A height over it is from single points at both saddles, as the search left them, with spin tested only at a narrow gap. Relaxed HSE06 takes HSE06's."]}, {"hop": "F moves to another place", "its_move_Å": 2.7, "its_metals": {"kept": "GaZn", "lost": "Zn", "gained": "none"}, "saddles_on_the_way": 2, "film's_change": {"furthest_move": "F by 2.70 Å", "move_over_0.5_Å": "1 F and 5 O", "bonds_broken": "1 In–O, 2 Ga–O and 3 Zn–O", "bonds_made": "2 Ga–O and 2 Zn–O"}, "saddle": {"its_unstable_mode_moves_most": "F", "its_anions": [{"atom": "F", "its_metals_(and_how_many_O_each_has)": "Ga at 1.95 Å (4 O), Zn at 2.03 Å (4 O)", "Bader_charge_e": -0.81}], "atoms_within_3.5_Å_of_the_moving_F_xyz": "F 0.00 0.00 0.00; Ga -1.60 0.29 -1.07; Zn 1.18 -1.04 1.29; O -0.55 -0.76 -2.31; Ga -1.17 0.95 1.99; O -0.23 2.28 1.10; O -2.46 0.71 0.66; O 0.05 -0.29 2.65; O 1.86 -2.32 0.09; Zn -0.77 3.13 -0.51; O -1.92 2.05 -1.88; O -2.94 -0.88 -1.48; Zn 1.02 0.02 -3.25; O 3.04 -0.35 1.68", "imaginary_wavenumber_cm⁻¹": 46}, "end": {"it_is": "a fluoride ion", "its_anions": [{"atom": "F", "its_metals_(and_how_many_O_each_has)": "Zn at 2.02 Å (3 O), Ga at 2.07 Å (4 O)", "Bader_charge_e": -0.81}]}, "end_over_the_start_eV": {"r²SCAN": 0.73, "HSE06": 0.95, "DD-PBE0": 1.05, "HISS": 1.32, "HSE06, relaxed": 0.94}, "barrier_eV": {"r²SCAN": 1.04, "HSE06": 1.25, "DD-PBE0": 1.33, "HISS": 1.58, "HSE06, relaxed": 1.25}, "barrier's_range_across_methods": {"eV": 0.54, "percent_of_their_mean": 42}, "zero-point_change_eV": -0.09, "other_saddles_that_slow_it": [{"over_r²SCAN's_highest_eV": {"r²SCAN": -0.05, "HSE06": -0.14, "DD-PBE0": -0.15, "HISS": -0.25}, "imaginary_wavenumber_cm⁻¹": 127, "zero-point_change_eV": -0.06, "prefactor_THz": {"100 °C": 100.0, "250 °C": 82.0, "400 °C": 74.0}}], "rates": {"100 °C": {"prefactor_THz": 130.0, "log10_of_the_rate_per_second": {"r²SCAN": -0.1, "HSE06": -2.8, "DD-PBE0": -3.9, "HISS": -7.2, "HSE06, relaxed": -2.7}, "range_in_decades": 7.2}, "250 °C": {"prefactor_THz": 85.0, "log10_of_the_rate_per_second": {"r²SCAN": 3.8, "HSE06": 1.8, "DD-PBE0": 1.1, "HISS": -1.3, "HSE06, relaxed": 1.9}, "range_in_decades": 5.0}, "400 °C": {"prefactor_THz": 71.0, "log10_of_the_rate_per_second": {"r²SCAN": 5.9, "HSE06": 4.4, "DD-PBE0": 3.9, "HISS": 2.0, "HSE06, relaxed": 4.5}, "range_in_decades": 3.9}}, "notes": ["Its rates count the other saddle given too, while the barrier and the prefactor beside them are those of r²SCAN's highest alone. A height over it is from single points at both saddles, as the search left them, with spin tested only at a narrow gap. Relaxed HSE06 takes HSE06's."]}], "barriers_of_the_other_hops_that_were_found,_in_r²SCAN_at_the_lower_cutoff_eV": [1.18, 1.32, 1.53, 1.55, 1.65, 1.77], "notes": ["It also shifts to and from a neighbouring place, over less than 0.2 eV and with too low a barrier back to count as a hop."]}], "note_on_the_runs": "A run of rough relaxations has up to four, with the time of all and the steps of the longest.", "run_times": ["rough r²SCAN relaxations of a search, in our DFT code, 12 runs (169 atoms): 83 to 1,735 s each on 4 vCPUs (AMD EPYC, Intel Xeon).", "rough r²SCAN bands, with their saddles and descents, in our DFT code, 52 runs (169 atoms): 255 to 8,063 s each on 4 vCPUs (AMD EPYC, Intel Xeon).", "r²SCAN saddle search and single point, in our DFT code, 2 runs (169 atoms): 300 to 319 s each on 8 vCPUs (Intel Xeon).", "single points in HSE06, DD-PBE0, HISS, with the search for lower states, in our DFT code, 4 runs (169 atoms): 45 to 77 s each on one H100.", "HSE06 saddle search and single point, in our DFT code, 2 runs (169 atoms): 32 to 38 s each on one H100.", "r²SCAN relaxation and single point, in our DFT code, 2 runs (169 atoms): 162 to 163 s each on 8 vCPUs (AMD EPYC).", "HSE06 relaxation and single point, in our DFT code, 2 runs (169 atoms): 35 to 41 s each on one H100.", "the whole cell's rough r²SCAN force constants, by finite differences, in our DFT code, 4 runs (169 atoms): 200 to 232 s each on one H100.", "single points in r²SCAN, HSE06, DD-PBE0, HISS, with the search for lower states, in our DFT code, 3 runs (169 atoms): 43 to 64 s each on one H100."]}